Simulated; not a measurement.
{"formula": "RaSr5Se6", "space_group": "C2/m", "property": "Bader charges", "method": {"name": "r²SCAN+rVV10, with Bader's analysis of the density", "program": "our DFT code", "known_error": "In our tests on over 100 crystals, our DFT code's and VASP's mean charges of an element differed by 0.01 e in the median, and by about 0.3 e at most, in perchlorates, where our DFT code's match a calculation with all the electrons."}, "notes": ["A Bader charge is not an oxidation state: in a salt it's usually smaller, and in an alloy it also counts how the atoms share the space.", "Our own script averages the atoms' charges, and gives any maximum of the density on a bond between two like atoms of a non-metal or metalloid to those atoms.", "The values leave out spin–orbit coupling.", "The remaining notes are on the crystal's structure and ground state.", "Nearly all the compounds of Ra from which the hull is built are copies of like elements' compounds, so a missing competing phase is likelier than usual.", "The gap in r²SCAN+rVV10 is typically 20 to 30% too narrow, by our tests.", "With spin–orbit coupling a gap in r²SCAN+rVV10 is usually too narrow, so it needn't be nearer the real one than the gap without."], "values": {"mean_charges_e": {"Ra": 1.44, "Sr": 1.51, "Se": -1.5}, "mean_basin_volumes_Å3": {"Ra": 30.7, "Sr": 19.9, "Se": 42.1}}, "structure": {"cell": {"a": 7.774, "b": 13.462, "c": 7.767, "beta": 109.53}, "sites": [["Ra", "2a", 0, 0, 0], ["Sr", "2d", 0, 0.5, 0.5], ["Sr", "4g", 0, 0.3328, 0], ["Sr", "4h", 0, 0.1654, 0.5], ["Se", "4i", 0.2599, 0, 0.7424], ["Se", "8j", 0.2413, 0.327, 0.7434]], "relaxed_in": "r²SCAN+rVV10", "starting_structure": "a guess, made by putting other elements into another crystal's structure, with its cell estimated from like compounds, by learned potentials and a fit to DFT's volumes"}, "ground_state": {"method": "r²SCAN+rVV10", "program": "our DFT code", "energy_above_hull_meV_per_atom": 22, "magnetic_order": "none"}, "run_times": {"this_property": ["Our DFT code, r²SCAN+rVV10 single point with Bader charges (12 atoms, 5×5×5 k-mesh): 22 s on 16 vCPUs (Intel Xeon)."]}}